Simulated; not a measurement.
{"property": "cleavage", "host": "GaAs", "host_structure": "zinc-blende", "plane": "(2 1 1)", "series": ["The cleavage of zinc-blende GaAs", "The cleavage of zinc-blende crystals on (2 1 1)"], "definition": "The work of separation is the energy to part the crystal at a cut, per unit area, and so is the sum of the two new faces' energies. The rigid one moves the two sides apart with no atom relaxed, and the traction is its slope with the opening. The cut is the one with the lowest relaxed work that was found in the plane's own cell, and the lowest work also counts any wider cell that was searched. Griffith's toughness is the stress intensity at which a sharp mode-I crack on this plane releases the lowest work, by anisotropic elasticity in plane strain. It is given as a range over the directions of the crack's front. It leaves out lattice trapping and plastic flow, so a ductile metal's real toughness is far higher. The z axis is the plane's normal, so a slab's upper face is (2 1 1).", "method": "r²SCAN in VASP 6.6.1 (a patched build), on 32 atoms that are 18.5 Å thick, in a cell of 4.01 × 9.82 Å, with about 12.5 Å of vacuum once they're apart. The learned potential PET-MAD ranked 3 cuts of the plane's own cell, and searched the lowest for other forms, in 174 relaxations from shakes and bursts of heat. It searched 3 doubled cells likewise, for reconstructions and stepped cuts, in 4044 more. r²SCAN then relaxed the starts that are listed, and every value and structure here is DFT's. No atom was added or removed, and a reconstruction of a longer period would be missed. Proposed forms in which a layer peels off were left out, since in a metastable crystal they begin another phase. So were clean faces on which the search's heat or hard shakes had put an atom on another element's site, or sunk one metal below another, which takes diffusion. The slab's middle, with 8 of its atoms, was held as in the crystal. The rest was relaxed on 12 k-points, and the energy is on 32 k-points, with Gaussian smearing of 0.1 eV and, where its faces differ, a dipole correction. A relaxation had that only if the slab has a gap and its two vacuum levels differ by over 1 eV. The closed cell has the same points in the plane, and its cut was opened by lengthening its third vector, with fewer points along that as it opens. All values are from plane waves to 600 eV and the PAW datasets Ga_h and As_d. Stresses were corrected for the basis's Pulay stress. Moments, parallel on each face, were tried on the atoms that lose bonds, in the rigid cut and in any low slab with a gap under 0.6 eV. A magnetic state is given if it's over 4 meV lower, so where moments are just setting in, a traction can be too high by a few per cent of the peak. PBEsol and r²SCAN+rVV10 repeated the key energies, and the traction at r²SCAN's peak, as single points on its structures, strained to their own lattices, but for r²SCAN+rVV10, which is on r²SCAN's. HSE06 repeated the relaxed work on the unstrained structures and 6 k-points, with r²SCAN's change to the finer mesh added. The other functionals had the starting moments of r²SCAN's magnetic states, and tried no others. Bader's charges are from critic2. Neighbours are listed out to 3.00 Å, or to 1.22 times the nearest one's distance if that is more, and gaps are those on the k-mesh. There is no spin–orbit coupling, zero-point motion or temperature.", "known_errors": "On the cases calculated so far, the main method missed its check against published measurements, most of them taken from abstracts or at second hand: Griffith's toughness was off by 31% (0.18 MPa√m) at the median of 37 measured planes of brittle crystals, and too low in 25, and the order was right in 92% of the pairs whose measurements differ by over 30%. The plane of lowest toughness was one that is seen to cleave most readily in 36 of 47 crystals. In a sample of planes, a finer k-mesh or a thicker slab moved the work by under 1%, but by 3% where a face reconstructs deeply. Single points in a second code, our DFT code, on the same structures gave most works within 2%, and all within about 4%. With dispersion a slab still attracts its images: twice the vacuum raised such functionals' works by up to 0.013 J/m², which is 3% of a layered crystal's. A harder search of the wider cells was then added wherever a wider form competes, except in metallic elements, but such a plane may have a still lower one. The traction is that of the cut of the lowest rigid work, and on the learned potential another cut's peak is over 10% lower in 4% of planes.", "doubts": ["Some of these results are doubtful; see the notes after them."], "rigid_work_of_separation_J_per_m2": {"r2SCAN": 3.11, "PBEsol": 2.97, "r2SCAN+rVV10": 3.39}, "relaxed_work_of_separation_J_per_m2": {"r2SCAN": 1.972, "PBEsol": 1.871, "r2SCAN+rVV10": 2.26, "HSE06": 1.874}, "relaxed_work_of_separation_in_a_wider_cell_J_per_m2": {"r2SCAN": 1.864, "PBEsol": 1.77, "r2SCAN+rVV10": 2.16}, "agreement_on_the_lowest_work": "The methods span 0.39 J/m², or 20% of their mean size.", "peak_traction_GPa": {"r2SCAN": 19.8, "PBEsol": 18.7, "r2SCAN+rVV10": 20.4}, "agreement_on_the_traction": "The methods span 1.7 GPa, or 9% of their mean size.", "opening_at_the_peak_r2SCAN_ang": 0.71, "Griffith_toughness_r2SCAN_MPa_sqrt_m": [0.475, 0.487], "stiffness_along_the_normal_r2SCAN_GPa": 143, "cut": {"bonds_broken_in_the_cell": "4 Ga–As of 2.46 Å", "outermost_atoms": "1 Ga + 1 As on both faces", "gap_between_its_atomic_planes_ang": 1.16, "bonds_broken_per_nm2": 10.2, "rigid_work_per_broken_bond_r2SCAN_eV": 1.91}, "perfect_crystal_r2SCAN": {"space_group": "F-43m (216)", "conventional_cell_to_which_the_indices_refer": {"a_ang": 5.67}, "gap_eV": 0.91, "atoms": [{"element": "Ga", "neighbours_ang": "4 As at 2.455", "bader_charge_e": 0.75}, {"element": "As", "neighbours_ang": "4 Ga at 2.455", "bader_charge_e": -0.75}]}, "rigid_opening_r2SCAN": {"columns": ["opening_ang", "energy_J_per_m2", "traction_GPa", "gap_eV", "largest_moment_muB"], "rows": ["0 | 0.0 | 0.04 | 0.91 | –", "0.15 | 0.069 | 8.83 | 0.82 | –", "0.3 | 0.247 | 14.5 | 0.68 | –", "0.45 | 0.49 | 17.8 | 0.47 | –", "0.6 | 0.771 | 19.4 | 0.2 | –", "0.71 | 0.988 | 19.8 | 0.0 | –", "0.8 | 1.165 | 19.6 | 0.0 | –", "1.05 | 1.634 | 17.5 | 0.0 | –", "1.4 | 2.176 | 13.0 | 0.0 | –", "1.9 | 2.661 | 6.57 | 0.0 | 0.11", "2.6 | 2.942 | 2.27 | 0.0 | 0.16", "3.6 | 3.06 | 0.54 | 0.0 | 0.14", "apart | 3.114 | – | 0.0 | 0.24"]}, "starts_on_the_coarser_mesh_r2SCAN": [{"start": "the rigid cut", "work_J_per_m2": 2.28}, {"start": "the rigid cut", "cut": {"bonds_broken_in_the_cell": "4 Ga–As of 2.46 Å", "outermost_atoms": "1 Ga on the upper face and 1 As on the lower", "shape": "it shares one atomic plane's atoms between the sides"}, "work_J_per_m2": 2.4}, {"start": "the rigid cut", "cut": {"bonds_broken_in_the_cell": "6 Ga–As of 2.46 Å", "outermost_atoms": "1 As on the upper face and 1 Ga on the lower", "shape": "it shares one atomic plane's atoms between the sides"}, "work_J_per_m2": 2.33}, {"start": "the potential's lowest", "work_J_per_m2": 1.97, "ended": "as the one given"}, {"start": "a trial of moments", "cut": {"bonds_broken_in_the_cell": "4 Ga–As of 2.46 Å", "outermost_atoms": "1 Ga on the upper face and 1 As on the lower", "shape": "it shares one atomic plane's atoms between the sides"}, "work_J_per_m2": 2.37}, {"start": "a shake of the best", "work_J_per_m2": 1.97}, {"start": "the potential's lowest", "cells": 2, "work_J_per_m2": 1.91}, {"start": "the potential's lowest", "cells": 2, "cut": "another, which is stepped", "work_J_per_m2": 2.04}, {"start": "a shake of the best", "cells": 2, "work_J_per_m2": 1.91}, {"start": "the potential's lowest", "cells": 2, "work_J_per_m2": 1.86, "ended": "as the one given"}, {"start": "a shake of the best", "cells": 2, "work_J_per_m2": 1.87}], "relaxed_slab_r2SCAN": {"work_function_eV": {"upper_face": 4.8, "lower_face": 5.25}, "outermost_atoms_of_the_upper_face": [{"element": "As", "depth_ang": 0.0, "moved_outwards_ang": 0.18, "moved_sideways_ang": 0.27, "neighbours_ang": "1 Ga at 2.408, 1 Ga at 2.464, 1 Ga at 2.483", "bader_charge_e": -0.63}, {"element": "Ga", "depth_ang": 0.4, "moved_outwards_ang": -0.22, "moved_sideways_ang": 2.1, "neighbours_ang": "2 As at 2.412, 1 As at 2.483", "bader_charge_e": 0.65}, {"element": "As", "depth_ang": 1.28, "moved_outwards_ang": 0.06, "moved_sideways_ang": 0.7, "neighbours_ang": "1 Ga at 2.372, 1 Ga at 2.416, 1 Ga at 2.502", "bader_charge_e": -0.6}, {"element": "Ga", "depth_ang": 1.78, "moved_outwards_ang": -0.45, "moved_sideways_ang": 0.47, "neighbours_ang": "1 As at 2.372, 1 As at 2.405, 1 As at 2.492", "bader_charge_e": 0.67}, {"element": "Ga", "depth_ang": 2.38, "moved_outwards_ang": 0.11, "moved_sideways_ang": 0.12, "neighbours_ang": "2 As at 2.460, 1 As at 2.492, 1 As at 2.516", "bader_charge_e": 0.72}], "outermost_atoms_of_the_lower_face": [{"element": "As", "depth_ang": 0.0, "moved_outwards_ang": 0.52, "moved_sideways_ang": 2.15, "neighbours_ang": "3 Ga at 2.457", "bader_charge_e": -0.6}, {"element": "Ga", "depth_ang": 0.98, "moved_outwards_ang": -0.46, "moved_sideways_ang": 0.71, "neighbours_ang": "1 As at 2.435, 2 As at 2.456", "bader_charge_e": 0.64}, {"element": "As", "depth_ang": 1.35, "moved_outwards_ang": 0.33, "moved_sideways_ang": 0.06, "neighbours_ang": "1 Ga at 2.400, 2 Ga at 2.476", "bader_charge_e": -0.61}, {"element": "Ga", "depth_ang": 1.79, "moved_outwards_ang": -0.11, "moved_sideways_ang": 0.15, "neighbours_ang": "1 As at 2.400, 2 As at 2.454", "bader_charge_e": 0.63}], "structure": {"cell_ang": [[4.009, 0.0, 0.0], [0.0, 9.821, 0.0], [0.0, 0.0, 29.9]], "atoms_ang": ["Ga 2.030 -3.985 6.706", "As 0.025 4.809 5.726", "Ga 4.032 -6.697 7.517", "As 0.026 0.765 7.075", "Ga 6.042 -9.649 8.401", "As 2.028 -2.393 8.548", "Ga 8.043 -13.047 9.723", "As 4.028 -5.714 9.760", "Ga 10.043 -16.418 10.900", "As 6.038 -9.039 10.822", "Ga 12.053 -19.631 12.012", "As 8.023 -12.269 12.048", "Ga 14.033 -22.915 13.194", "As 10.023 -15.549 13.194", "Ga 16.037 -26.189 14.352", "As 12.028 -18.823 14.352", "Ga 18.042 -29.462 15.509", "As 14.033 -22.097 15.509", "Ga 20.046 -32.736 16.666", "As 16.037 -25.370 16.666", "Ga 22.041 -35.997 17.838", "As 18.012 -28.637 17.828", "Ga 24.020 -39.300 18.969", "As 20.113 -31.934 18.986", "Ga 26.146 -42.531 20.210", "As 21.981 -35.190 20.160", "Ga 27.972 -45.748 21.408", "As 23.825 -38.438 21.312", "Ga 29.785 -49.483 22.002", "As 26.758 -41.760 22.511", "Ga 33.783 -53.600 23.388", "As 27.815 -45.122 23.786"]}}, "slab_in_the_wider_cell_r2SCAN": {"cell": "8.02 × 9.82 Å", "sort": "a reconstruction of the same cut", "slab_gap_eV": 0.2, "ionisation_energy_of_the_highest_filled_level_which_may_be_a_surface_state_eV": {"upper_face": 5.3, "lower_face": 5.42}, "outermost_atoms_of_the_upper_face": [{"element": "As", "depth_ang": 0.0, "neighbours_ang": "1 Ga at 2.376, 1 Ga at 2.461, 1 Ga at 2.508", "bader_charge_e": -0.56}, {"element": "As", "depth_ang": 0.59, "neighbours_ang": "1 Ga at 2.455, 1 Ga at 2.489, 1 As at 2.491", "bader_charge_e": -0.36}, {"element": "As", "depth_ang": 0.68, "neighbours_ang": "1 Ga at 2.436, 1 Ga at 2.461, 1 As at 2.491", "bader_charge_e": -0.42}, {"element": "Ga", "depth_ang": 0.97, "neighbours_ang": "1 As at 2.436, 1 As at 2.461, 1 As at 2.500", "bader_charge_e": 0.61}, {"element": "Ga", "depth_ang": 1.55, "neighbours_ang": "1 As at 2.455, 1 As at 2.508, 1 Ga at 2.537, 1 As at 2.811", "bader_charge_e": 0.47}], "outermost_atoms_of_the_lower_face": [{"element": "As", "depth_ang": 0.0, "neighbours_ang": "3 Ga at 2.457", "bader_charge_e": -0.6}, {"element": "Ga", "depth_ang": 0.98, "neighbours_ang": "1 As at 2.434, 2 As at 2.457", "bader_charge_e": 0.64}, {"element": "As", "depth_ang": 1.35, "neighbours_ang": "1 Ga at 2.398, 2 Ga at 2.476", "bader_charge_e": -0.61}, {"element": "Ga", "depth_ang": 1.79, "neighbours_ang": "1 As at 2.399, 2 As at 2.454", "bader_charge_e": 0.63}], "structure": {"cell_ang": [[8.019, 0.0, 0.0], [0.0, 9.821, 0.0], [0.0, 0.0, 29.9]], "atoms_ang": ["Ga 2.037 -3.991 6.713", "As 0.034 4.802 5.731", "Ga 4.040 -6.707 7.520", "As 0.016 0.758 7.082", "Ga 6.030 -9.656 8.406", "As 2.027 -2.398 8.554", "Ga 8.043 -13.052 9.730", "As 4.027 -5.718 9.761", "Ga 10.040 -16.417 10.907", "As 6.000 -9.041 10.825", "Ga 12.010 -19.635 12.015", "As 8.019 -12.269 12.051", "Ga 14.033 -22.915 13.194", "As 10.023 -15.549 13.194", "Ga 16.037 -26.189 14.352", "As 12.028 -18.823 14.352", "Ga 18.042 -29.462 15.509", "As 14.033 -22.097 15.509", "Ga 20.046 -32.736 16.666", "As 16.037 -25.370 16.666", "Ga 22.049 -36.050 17.727", "As 18.023 -28.621 17.844", "Ga 24.027 -39.281 18.974", "As 20.137 -31.942 19.052", "Ga 26.086 -42.519 20.155", "As 22.003 -35.191 19.946", "Ga 28.096 -45.624 21.292", "As 23.904 -38.411 21.341", "Ga 29.916 -49.242 22.379", "As 25.825 -41.799 22.549", "Ga 31.117 -52.298 22.648", "As 28.680 -44.766 23.523", "Ga 6.048 -3.991 6.713", "As 4.042 4.803 5.734", "Ga 8.048 -6.705 7.519", "As 4.023 0.756 7.082", "Ga 10.038 -9.655 8.412", "As 6.039 -2.398 8.553", "Ga 12.053 -13.051 9.724", "As 8.034 -5.719 9.762", "Ga 14.049 -16.421 10.905", "As 10.010 -9.038 10.828", "Ga 16.019 -19.631 12.015", "As 12.029 -12.272 12.046", "Ga 18.042 -22.915 13.194", "As 14.033 -15.549 13.194", "Ga 20.046 -26.189 14.352", "As 16.037 -18.823 14.352", "Ga 22.051 -29.462 15.509", "As 18.042 -22.097 15.509", "Ga 24.056 -32.736 16.666", "As 20.046 -25.370 16.666", "Ga 26.050 -35.974 17.900", "As 22.023 -28.664 17.817", "Ga 28.040 -39.311 18.976", "As 24.094 -31.905 18.947", "Ga 30.219 -42.569 20.277", "As 25.953 -35.168 20.263", "Ga 31.836 -45.689 21.411", "As 28.003 -38.356 21.299", "Ga 33.991 -49.304 21.997", "As 29.878 -40.946 24.201", "Ga 36.172 -52.227 23.227", "As 31.169 -44.735 23.611"]}}, "notes_on_the_results": {"doubts": ["From either of two starts, a single point for PBEsol's value kept under half the moments of the state that it repeats, so it may be another magnetic state's.", "Even in the plane's own cell, the clean faces are a reconstruction that the search found, and which may need heat to form. Relaxed as they were cut, their work without spin is 0.31 J/m², or 15%, higher.", "The cut's two faces differ, and charge or a field can pass between them through so thin a slab. The work may then depend on its thickness. The rigid cut has no gap, as is usual for a polar cut, whose work may be much lower with a stepped cut in a larger cell than was searched.", "HSE06 wasn't run in the wider cell."]}, "run_times": ["r²SCAN relaxation of the crystal, in VASP (2 atoms): 220 s on 16 vCPUs (AMD EPYC).", "a search of cuts and their faces on the learned potential PET-MAD (32 atoms): 466 s on 16 vCPUs (Intel Xeon).", "r²SCAN relaxation of a slab, in VASP, 8 runs (32 atoms): 4,810 to 30,618 s each on 16 vCPUs (AMD EPYC, Intel Xeon).", "r²SCAN trial of moments, in VASP, 3 runs (32 atoms): 2,266 to 8,487 s each on 16 vCPUs (AMD EPYC).", "r²SCAN relaxation of a slab, from a shake, in VASP (32 atoms): 6,529 s on 16 vCPUs (Intel Xeon).", "r²SCAN single point of a slab, in VASP, 6 runs (32 atoms): 954 to 22,978 s each on 16 vCPUs (AMD EPYC, Intel Xeon).", "r²SCAN single point of the closed cell, in VASP, 2 runs (32 atoms): 228 to 1,870 s each on 16 vCPUs (AMD EPYC).", "r²SCAN single point of a partly opened cut, in VASP, 11 runs (32 atoms): 2,065 to 17,566 s each on 16 vCPUs (AMD EPYC, Intel Xeon).", "PBEsol relaxation of the crystal, in VASP (2 atoms): 32 s on 16 vCPUs (AMD EPYC).", "PBEsol single point of the closed cell, in VASP (32 atoms): 1,107 s on 16 vCPUs (AMD EPYC).", "PBEsol single point of a slab, in VASP, 3 runs (32 atoms): 1,930 to 5,734 s each on 16 vCPUs (AMD EPYC).", "PBEsol single point of a partly opened cut, in VASP (32 atoms): 715 s on 16 vCPUs (AMD EPYC).", "r²SCAN+rVV10 single point of the closed cell, in VASP (32 atoms): 2,313 s on 16 vCPUs (AMD EPYC).", "r²SCAN+rVV10 single point of a slab, in VASP, 3 runs (32 atoms): 8,503 to 23,869 s each on 16 vCPUs (AMD EPYC, Intel Xeon).", "r²SCAN+rVV10 single point of a partly opened cut, in VASP (32 atoms): 3,289 s on 16 vCPUs (Intel Xeon).", "HSE06 single point of the closed cell, in VASP (32 atoms): 6,659 s on 32 vCPUs (AMD EPYC).", "HSE06 single point of a slab, in VASP (32 atoms): 8,806 s on 32 vCPUs (Intel Xeon).", "a search of faces in a wider cell on the learned potential PET-MAD, 6 runs (64 atoms): 1,858 to 5,653 s each on 16 vCPUs (AMD EPYC, Intel Xeon).", "r²SCAN relaxation of a slab, in VASP, 14 runs (64 atoms): 6,082 to 17,746 s each on 32 vCPUs (AMD EPYC, Intel Xeon).", "r²SCAN trial of moments, in VASP, 4 runs (64 atoms): 7,649 to 12,511 s each on 32 vCPUs (AMD EPYC, Intel Xeon).", "r²SCAN relaxation of a slab, from a shake, in VASP, 2 runs (64 atoms): 11,392 to 18,605 s each on 32 vCPUs (AMD EPYC, Intel Xeon).", "r²SCAN single point of a slab, in VASP, 2 runs (64 atoms): 7,132 to 10,209 s each on 32 vCPUs (Intel Xeon).", "PBEsol single point of a slab, in VASP, 2 runs (64 atoms): 3,781 to 5,659 s each on 32 vCPUs (AMD EPYC, Intel Xeon).", "r²SCAN+rVV10 single point of a slab, in VASP, 2 runs (64 atoms): 8,024 to 15,928 s each on 32 vCPUs (AMD EPYC).", "r²SCAN phonons and stiffness of the unstrained crystal, in VASP (32 atoms): 3,883 s on 32 vCPUs (AMD EPYC)."]}